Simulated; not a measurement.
{"material": "P6₃/m Si₃N₄(10-10) on R-3m Bi₂Te₂S(0001)", "family": "junctions of semiconductors and insulators", "design": {"substrate": "Bi2Te2S", "film": "Si3N4", "fit": 1}, "method": "One abrupt interface between two stoichiometric slabs in vacuum, at 0 K, with the film strained to the substrate. Indices are on the axes of each space group's standard setting. Each crystal was relaxed beforehand in r²SCAN+rVV10 in VASP. The learned potential PET-MAD ranked its faces and endings, and with D3 chose the arrangement, and but for magnetic metals and some other magnets set the film's thinning and inner displacements and each slab's far face, which DFT holds as they are. r²SCAN+rVV10 in our DFT code (PAW, 480 eV, dipole correction) relaxed up to 6 Å on each side of the interface, and the same atoms of each slab alone, for up to three pairs of endings. The values are those of the pair with the highest work of separation less the cost of its two cuts, which is the potential's less what the bare slabs gain in DFT. Band edges are those of the unstrained bulk crystals in HSE06, plus any spin–orbit shift, lined up by the atoms' potentials in each slab's middle, and followed to the interface along any field there. The spin–orbit shifts of Bi₂Te₂S are HSE06's own, on that build. They're how far the whole zone's edges move, against the mean potential, when the coupling is turned on.", "check_against_measurements": {"summary": "The valence offsets were compared with published measurements on 103 pairs, whatever face was measured, and the conduction offsets on 40, many of them derived from measured gaps. They were 0.91 and 0.93 eV off (root mean square). Half of the valence offsets were within 0.38 eV, but 19 missed by over 1 eV, and the worst by 3.9 eV. Sorted afterwards, those with a face that is said to be made neutral by a partly filled plane, or with a warning of a field, did no better than predicting no change, and those with a gap of over 6 eV were about 1.2 eV off. The work and the dipole are unchecked. About a fifth of the library was added after this comparison: most of its magnets, ordered alloys and semimetals, every crystal of over 24 atoms, and those with Pr, Nd or a noble gas.", "properties": {"valence offset": {"bar": "missed, with a mean error in a change of 0.92 eV, against a bar of 0.35 and 1.76 for predicting no change", "least_change_taken_as_resolved": "0.95 eV"}, "conduction offset": {"bar": "missed, with a mean error in a change of 0.70 eV, against a bar of 0.35 and 1.42 for predicting no change", "least_change_taken_as_resolved": "0.95 eV"}}}, "known_limit": "Our DFT code often warns that a k-mesh, which is shifted off Γ, lacks the crystal's symmetry. For 107 bulk crystals with that warning, the HSE06 gaps were within 0.1 eV of VASP's. Its effect on the slabs is untested.", "warnings": ["Nothing tests how far the two crystals would react in time, or whether this interface could be grown. Other faces, endings or oxygen contents can give very different values."], "caution": "Some of these results are doubtful; see the notes after them.", "substrate": {"formula": "Bi2Te2S", "space_group": "R-3m", "lattice_lengths_A": [4.259, 4.259, 30.581], "face": "(0001)", "cells_in_the_ending": 1, "outer_planes_before_relaxing": "Te, Bi at 1.8 Å", "on_the_relaxed_bare_face": "each element's outermost atom lies at a depth of 0.0 Å for Te, 1.8 Å for Bi and 3.5 Å for S", "hse06_gap_eV": 0.14, "r2scan_rvv10_gap_without_spin_orbit_coupling_eV": 0.61, "spin_orbit_coupling_included": true, "bare_ionisation_energy_eV": 5.33, "bare_electron_affinity_eV": 5.19}, "film": {"formula": "Si3N4", "space_group": "P6_3/m", "lattice_lengths_A": [7.597, 7.597, 2.903], "face": "(10-10)", "cells_in_the_ending": 1, "outer_planes_before_relaxing": "Si, N₃ at 0.6 Å, Si at 1.1 Å, Si at 1.5 Å", "on_the_relaxed_bare_face": "each element's outermost atom lies at a depth of 0.0 Å for N and 0.2 Å for Si", "note": "The lattice lengths are the unstrained crystal's, and the bare levels the strained film's.", "hse06_gap_eV": 5.78, "r2scan_rvv10_gap_without_spin_orbit_coupling_eV": 4.97, "spin_orbit_coupling_included": false, "bare_ionisation_energy_eV": 7.85, "bare_electron_affinity_eV": 2.07}, "fit": "3 cells of Si₃N₄(10-10) on 4 of Bi₂Te₂S(0001), with [1-210] along [10-10], in 62.8 Å² and 186 atoms; the film is strained by −2.2% and −2.9% in the plane and +1.9% along its normal", "values": {"valence_offset_eV": -1.19, "conduction_offset_eV": 4.46, "work_of_separation_J_per_m2": 0.7, "shortest_distance_across_A": 2.25, "interface_dipole_eV": 1.33, "alignment": "straddling (type I), with the lower conduction edge in Bi₂Te₂S and the higher valence edge in Bi₂Te₂S"}, "standard_errors": {}, "definitions": {"valence_offset_eV": "The film's valence edge less the substrate's.", "conduction_offset_eV": "The film's conduction edge less the substrate's.", "work_of_separation_J_per_m2": "The energy to part the interface into two relaxed slabs, with the film still strained.", "shortest_distance_across_A": "The shortest distance between an atom of the substrate and one of the film.", "interface_dipole_eV": "How far joining raises the film's levels against the substrate's, from where a common vacuum level puts them."}, "search": ["the learned potential PET-MAD, with D3's dispersion, relaxed 32 placings, and has a work of separation of 0.73 J/m² for this one", "Bi₂Te₂S ends, before relaxing and in one cell of its face, in Te, Bi at 1.8 Å", "Si₃N₄ ends, before relaxing and in one cell of its face, in Si, N₃ at 0.6 Å, Si at 1.1 Å, Si at 1.5 Å"], "other_endings": [], "bonding": "shortest distance across 2.25 Å (N–Te, the film's atom first); contacts within 1.17 times their covalent radii and 0.7 Å of both atoms' shortest: N–Te 1.6 per nm² at 2.25 Å, Si–Te 3.2 per nm² at 2.59 Å", "structure": {"cell_A": [[0.0, 7.377, 0.0], [-8.518, 0.0, 0.0], [0.0, 0.0, 61.44]], "symbols": "Te Bi S Bi Te Te Bi S Bi Te Te Bi S Bi Te Te Bi S Bi Te Te Bi S Bi Te Te Bi S Bi Te Te Bi S Bi Te Te Bi S Bi Te Te Bi S Bi Te Te Bi S Bi Te Te Bi S Bi Te Te Bi S Bi Te Si N N N Si Si N N Si Si N N N Si Si N N N Si Si N N Si Si N N N Si Si N N N Si Si N N Si Si N N N Si Si N N N Si Si N N Si Si N N N Si Si N N N Si Si N N Si Si N N N Si Si N N N Si Si N N Si Si N N N Si Si N N N Si Si N N Si Si N N N Si Si N N N Si Si N N Si Si N N N Si Si N N N Si Si N N Si Si N N N Si", "substrate_atoms": 60, "positions_from_the_learned_potential_A": [[-2.12, 3.69, 6.63], [-2.12, 1.24, 8.4], [-4.25, 2.46, 10.14], [-2.13, 3.69, 11.87], [-2.13, 1.23, 13.64], [-4.26, 2.46, 16.82], [-4.26, 0.0, 18.6], [-2.13, 1.23, 20.33], [-4.26, 2.46, 22.06], [-4.26, 0.0, 23.84], [-2.13, 1.23, 27.02], [-4.26, 2.46, 28.79], [-4.26, 0.03, 30.48], [-2.16, 1.37, 32.27], [-4.26, 2.49, 34.13], [-4.25, 0.0, 6.63], [-4.25, 4.92, 8.4], [-6.38, 6.15, 10.14], [-4.26, 7.38, 11.87], [-4.26, 4.92, 13.64], [-6.39, 6.15, 16.82], [-6.39, 3.69, 18.6], [-4.26, 4.92, 20.33], [-6.39, 6.15, 22.06], [-6.39, 3.69, 23.84], [-4.26, 4.92, 27.02], [-6.39, 6.15, 28.79], [-6.47, 3.67, 30.59], [-4.27, 4.79, 32.19], [-6.32, 6.15, 33.94], [-6.38, 3.69, 6.63], [-6.38, 1.24, 8.4], [-8.51, 2.46, 10.14], [-6.39, 3.69, 11.87], [-6.39, 1.23, 13.64], [-0.0, 2.46, 16.82], [-8.52, 0.0, 18.6], [-6.39, 1.23, 20.33], [-0.0, 2.46, 22.06], [-8.52, 0.0, 23.84], [-6.39, 1.23, 27.02], [-8.52, 2.46, 28.79], [-8.52, 0.0, 30.54], [-6.39, 1.38, 32.27], [-0.01, 2.41, 34.17], [-8.51, 0.0, 6.63], [-8.51, 4.92, 8.4], [-2.12, 6.15, 10.14], [-0.0, 7.38, 11.87], [-8.52, 4.92, 13.64], [-2.13, 6.15, 16.82], [-2.13, 3.69, 18.6], [-0.0, 4.92, 20.33], [-2.13, 6.15, 22.06], [-2.13, 3.69, 23.84], [-0.0, 4.92, 27.02], [-2.13, 6.15, 28.79], [-2.07, 3.67, 30.58], [-0.01, 4.72, 32.29], [-2.22, 6.15, 33.94], [-4.28, 6.27, 54.71], [-5.7, 2.34, 54.76], [-5.7, 7.07, 54.81], [-4.28, 4.69, 54.42], [-5.7, 3.77, 54.0], [-5.7, 1.12, 53.7], [-4.28, 0.79, 52.73], [-5.7, 3.71, 52.26], [-4.28, 3.62, 51.31], [-4.28, 0.67, 50.98], [-5.7, 7.23, 50.51], [-4.28, 4.92, 50.2], [-4.28, 2.24, 50.3], [-5.7, 5.71, 49.7], [-4.28, 2.48, 48.58], [-5.7, 5.94, 48.0], [-5.7, 3.28, 48.06], [-4.28, 0.95, 47.81], [-5.7, 0.14, 47.32], [-5.7, 4.59, 46.95], [-4.28, 4.53, 45.98], [-5.7, 7.35, 45.6], [-4.28, 7.3, 44.63], [-4.28, 4.37, 44.26], [-5.7, 3.56, 43.77], [-4.28, 1.23, 43.52], [-4.28, 5.94, 43.58], [-5.7, 2.02, 43.0], [-4.28, 6.17, 41.88], [-5.7, 2.27, 41.3], [-5.7, 6.98, 41.41], [-4.28, 4.66, 41.05], [-5.69, 3.83, 40.57], [-5.69, 0.89, 40.29], [-4.28, 0.76, 39.35], [-5.68, 3.59, 38.86], [-4.28, 3.42, 37.84], [-4.28, 0.61, 37.61], [-5.7, 7.06, 37.22], [-4.28, 4.77, 36.65], [-4.28, 2.09, 36.88], [-5.74, 5.61, 36.42], [-7.12, 6.27, 54.71], [-0.02, 2.34, 54.76], [-0.02, 7.07, 54.81], [-7.12, 4.69, 54.42], [-0.02, 3.77, 54.0], [-0.02, 1.12, 53.7], [-7.12, 0.79, 52.73], [-0.02, 3.71, 52.26], [-7.12, 3.62, 51.31], [-7.12, 0.67, 50.98], [-0.02, 7.23, 50.51], [-7.12, 4.92, 50.2], [-7.12, 2.24, 50.3], [-0.02, 5.71, 49.7], [-7.12, 2.48, 48.58], [-0.02, 5.94, 48.0], [-0.02, 3.28, 48.06], [-7.12, 0.95, 47.81], [-0.02, 0.14, 47.32], [-0.02, 4.59, 46.95], [-7.12, 4.53, 45.98], [-0.02, 7.35, 45.6], [-7.12, 7.3, 44.63], [-7.12, 4.37, 44.26], [-0.02, 3.56, 43.77], [-7.12, 1.23, 43.52], [-7.12, 5.94, 43.58], [-0.02, 2.02, 43.0], [-7.12, 6.17, 41.88], [-0.02, 2.3, 41.26], [-0.02, 6.98, 41.4], [-7.12, 4.67, 41.03], [-0.02, 3.87, 40.56], [-0.02, 0.89, 40.29], [-7.11, 0.81, 39.35], [-0.02, 3.85, 38.73], [-7.03, 3.3, 37.82], [-7.12, 0.56, 37.63], [-0.02, 6.98, 37.36], [-7.09, 4.71, 36.8], [-7.17, 2.0, 36.84], [-0.02, 5.31, 37.39], [-1.44, 6.27, 54.71], [-2.86, 2.34, 54.76], [-2.86, 7.07, 54.81], [-1.44, 4.69, 54.42], [-2.86, 3.77, 54.0], [-2.86, 1.12, 53.7], [-1.44, 0.79, 52.73], [-2.86, 3.71, 52.26], [-1.44, 3.62, 51.31], [-1.44, 0.67, 50.98], [-2.86, 7.23, 50.51], [-1.44, 4.92, 50.2], [-1.44, 2.24, 50.3], [-2.86, 5.71, 49.7], [-1.44, 2.48, 48.58], [-2.86, 5.94, 48.0], [-2.86, 3.28, 48.06], [-1.44, 0.95, 47.81], [-2.86, 0.14, 47.32], [-2.86, 4.59, 46.95], [-1.44, 4.53, 45.98], [-2.86, 7.35, 45.6], [-1.44, 7.3, 44.63], [-1.44, 4.37, 44.26], [-2.86, 3.56, 43.77], [-1.44, 1.23, 43.52], [-1.44, 5.94, 43.58], [-2.86, 2.02, 43.0], [-1.44, 6.17, 41.88], [-2.86, 2.27, 41.3], [-2.86, 6.98, 41.41], [-1.45, 4.67, 41.03], [-2.87, 3.83, 40.57], [-2.87, 0.89, 40.29], [-1.45, 0.81, 39.35], [-2.88, 3.59, 38.86], [-1.53, 3.3, 37.82], [-1.44, 0.57, 37.63], [-2.87, 7.06, 37.22], [-1.47, 4.71, 36.8], [-1.4, 2.0, 36.84], [-2.83, 5.61, 36.42]], "relaxed_positions_A": [[-2.12, 3.69, 6.63], [-2.12, 1.24, 8.4], [-4.25, 2.46, 10.14], [-2.13, 3.69, 11.87], [-2.13, 1.23, 13.64], [-4.26, 2.46, 16.82], [-4.26, 0.0, 18.6], [-2.13, 1.23, 20.33], [-4.26, 2.46, 22.06], [-4.26, 0.0, 23.84], [-2.13, 1.23, 27.02], [-4.26, 2.46, 28.79], [-4.26, 0.04, 30.46], [-2.22, 1.44, 32.37], [-4.26, 2.38, 34.57], [-4.25, 0.0, 6.63], [-4.25, 4.92, 8.4], [-6.38, 6.15, 10.14], [-4.26, 7.38, 11.87], [-4.26, 4.92, 13.64], [-6.39, 6.15, 16.82], [-6.39, 3.69, 18.6], [-4.26, 4.92, 20.33], [-6.39, 6.15, 22.06], [-6.39, 3.69, 23.84], [-4.26, 4.92, 27.02], [-6.39, 6.15, 28.79], [-6.48, 3.67, 30.58], [-4.26, 4.58, 32.2], [-6.28, 6.12, 33.85], [-6.38, 3.69, 6.63], [-6.38, 1.24, 8.4], [-8.51, 2.46, 10.14], [-6.39, 3.69, 11.87], [-6.39, 1.23, 13.64], [0.0, 2.46, 16.82], [-8.52, 0.0, 18.6], [-6.39, 1.23, 20.33], [0.0, 2.46, 22.06], [-8.52, 0.0, 23.84], [-6.39, 1.23, 27.02], [-8.52, 2.46, 28.79], [-8.52, -0.02, 30.5], [-6.31, 1.44, 32.37], [-0.01, 2.42, 34.24], [-8.51, 0.0, 6.63], [-8.51, 4.92, 8.4], [-2.12, 6.15, 10.14], [0.0, 7.38, 11.87], [-8.52, 4.92, 13.64], [-2.13, 6.15, 16.82], [-2.13, 3.69, 18.6], [0.0, 4.92, 20.33], [-2.13, 6.15, 22.06], [-2.13, 3.69, 23.84], [0.0, 4.92, 27.02], [-2.13, 6.15, 28.79], [-2.05, 3.66, 30.57], [-0.0, 4.69, 32.26], [-2.25, 6.12, 33.86], [-4.28, 6.29, 54.65], [-5.69, 2.36, 54.7], [-5.7, 7.1, 54.76], [-4.28, 4.71, 54.37], [-5.7, 3.79, 53.95], [-5.7, 1.15, 53.64], [-4.28, 0.82, 52.67], [-5.7, 3.73, 52.21], [-4.28, 3.65, 51.25], [-4.28, 0.69, 50.93], [-5.7, 7.25, 50.45], [-4.28, 4.94, 50.14], [-4.28, 2.26, 50.24], [-5.7, 5.74, 49.65], [-4.28, 2.51, 48.53], [-5.7, 5.97, 47.94], [-5.7, 3.3, 48.0], [-4.28, 0.97, 47.76], [-5.7, 0.16, 47.27], [-5.7, 4.61, 46.89], [-4.28, 4.56, 45.92], [-5.7, 7.37, 45.54], [-4.28, 7.32, 44.57], [-4.28, 4.39, 44.2], [-5.7, 3.58, 43.71], [-4.28, 1.26, 43.46], [-4.28, 5.97, 43.53], [-5.7, 2.05, 42.94], [-4.28, 6.2, 41.82], [-5.69, 2.3, 41.24], [-5.69, 7.0, 41.34], [-4.28, 4.68, 41.0], [-5.69, 3.85, 40.52], [-5.69, 0.92, 40.22], [-4.28, 0.82, 39.26], [-5.68, 3.6, 38.8], [-4.28, 3.47, 37.8], [-4.28, 0.61, 37.54], [-5.69, 7.1, 37.14], [-4.27, 4.8, 36.6], [-4.28, 2.12, 36.81], [-5.74, 5.63, 36.34], [-7.12, 6.29, 54.65], [-0.01, 2.36, 54.7], [-0.02, 7.1, 54.76], [-7.12, 4.71, 54.37], [-0.02, 3.79, 53.95], [-0.02, 1.15, 53.64], [-7.12, 0.82, 52.67], [-0.02, 3.73, 52.21], [-7.12, 3.65, 51.25], [-7.12, 0.69, 50.93], [-0.02, 7.25, 50.45], [-7.12, 4.94, 50.14], [-7.12, 2.26, 50.24], [-0.02, 5.74, 49.65], [-7.12, 2.51, 48.53], [-0.02, 5.97, 47.94], [-0.02, 3.3, 48.0], [-7.12, 0.97, 47.76], [-0.02, 0.16, 47.27], [-0.02, 4.61, 46.89], [-7.12, 4.56, 45.92], [-0.02, 7.37, 45.54], [-7.11, 7.32, 44.57], [-7.12, 4.39, 44.2], [-0.02, 3.58, 43.71], [-7.12, 1.26, 43.46], [-7.12, 5.97, 43.53], [-0.02, 2.05, 42.94], [-7.12, 6.2, 41.82], [-0.02, 2.32, 41.2], [-0.02, 7.0, 41.34], [-7.11, 4.69, 40.98], [-0.02, 3.89, 40.5], [-0.02, 0.91, 40.22], [-7.11, 0.83, 39.29], [-0.02, 3.88, 38.68], [-7.03, 3.32, 37.76], [-7.12, 0.6, 37.56], [-0.02, 7.01, 37.3], [-7.09, 4.74, 36.75], [-7.14, 2.04, 36.78], [-0.02, 5.35, 37.34], [-1.44, 6.29, 54.65], [-2.85, 2.36, 54.7], [-2.86, 7.1, 54.76], [-1.44, 4.71, 54.37], [-2.86, 3.79, 53.95], [-2.86, 1.15, 53.64], [-1.44, 0.82, 52.67], [-2.86, 3.73, 52.21], [-1.44, 3.65, 51.25], [-1.44, 0.69, 50.93], [-2.86, 7.25, 50.45], [-1.44, 4.94, 50.14], [-1.44, 2.26, 50.24], [-2.86, 5.74, 49.65], [-1.44, 2.51, 48.53], [-2.86, 5.97, 47.94], [-2.86, 3.3, 48.0], [-1.44, 0.97, 47.76], [-2.86, 0.16, 47.27], [-2.86, 4.61, 46.89], [-1.44, 4.56, 45.92], [-2.86, 7.37, 45.54], [-1.44, 7.32, 44.57], [-1.44, 4.39, 44.2], [-2.86, 3.58, 43.71], [-1.44, 1.26, 43.46], [-1.44, 5.97, 43.53], [-2.86, 2.05, 42.94], [-1.44, 6.2, 41.82], [-2.86, 2.3, 41.24], [-2.86, 7.0, 41.34], [-1.44, 4.69, 40.98], [-2.86, 3.85, 40.52], [-2.86, 0.92, 40.22], [-1.44, 0.83, 39.29], [-2.87, 3.6, 38.8], [-1.52, 3.32, 37.76], [-1.43, 0.6, 37.55], [-2.86, 7.1, 37.14], [-1.46, 4.74, 36.75], [-1.42, 2.04, 36.78], [-2.81, 5.63, 36.34]], "largest_force_eV_per_A": 0.069}, "notes_on_the_results": {"warnings": ["Spin–orbit coupling may close or invert Bi₂Te₂S's gap, so its edges may be out by a few tenths of an eV.", "The slab of Si₃N₄ carries a field, by which its levels are put 0.19 eV higher at the interface than in its middle. The values are less sure for that.", "Alone, the slab of Si₃N₄ has states deep in its gap, as a face that isn't fully reconstructed does. Its bare levels, the dipole and the work may therefore be far from a real surface's, and so may the line-up where the crystals hardly bond.", "The comparison with measurements had no search of the whole zone, and took every spin–orbit shift from r²SCAN, so it doesn't test how the edges of Bi₂Te₂S are found here."]}, "run_times": ["structure search with the learned potential PET-MAD and D3 (186 atoms): 703 s on 16 vCPUs (AMD EPYC).", "r²SCAN+rVV10 potentials and edges of a bulk crystal in our DFT code, 2 runs (5 to 14 atoms): 7 to 14 s each on 16 vCPUs (AMD EPYC).", "HSE06 band edges of a bulk crystal in our DFT code, 2 runs (5 to 14 atoms): 12 to 16 s each on 16 vCPUs (AMD EPYC).", "r²SCAN+rVV10 relaxation of a slab in our DFT code, 3 runs (60 to 186 atoms): 50 to 1,894 s each on 16 vCPUs (Intel Xeon).", "r²SCAN+rVV10 single point of a slab in our DFT code, 3 runs (60 to 186 atoms): 66 to 938 s each on 16 vCPUs (AMD EPYC).", "HSE06 band edges of Bi₂Te₂S, at listed points and over the zone, in our DFT code (5 atoms): 21 s on 16 vCPUs (Intel Xeon).", "HSE06 band edges of Bi₂Te₂S over the zone, without and with spin–orbit coupling, each started from r²SCAN, in our DFT code (5 atoms): 418 s on 16 vCPUs (Intel Xeon).", "HSE06 band edges of Si₃N₄, at listed points and over the zone, in our DFT code (14 atoms): 13 s on 16 vCPUs (Intel Xeon)."]}